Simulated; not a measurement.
{"series": "The ideal strength of fluorite-type crystals in shear on (0 0 1) along [1 0 0]", "what_changes": "the crystal", "about": "These values are gathered from the members' own records, and the series may have further members that aren't given here. A pair of members is compared in the methods that have both. The methods disagree on it if two put it in opposite orders, each by more than any stated margin, and it's otherwise too close to tell if one is within that margin. Signs are counted likewise. A percentage is null where the mean size is within the margin. Agreement between methods doesn't show that they're right.", "quantities": [{"quantity": "the peak stress, in GPa", "methods_and_checks": [{"for": ["fluorite-type CaF2", "fluorite-type SrF2", "fluorite-type BaF2", "fluorite-type CeO2"], "about": "The ideal strength is the first peak of the true stress against the engineering strain, along a path that keeps the cell's periodicity and the symmetry that the load leaves. It is an upper bound for a crystal with no defects, and real ones usually fail far below it. Each functional followed its own path in VASP 6.6.1 (a patched build), but any value of HSE06's is an estimate from a single point. On the cases calculated so far, the main method missed its check against published measurements, most of them taken from abstracts or at second hand: a crystal's lowest limit in shear differed from the stress at an indenter's first pop-in by 38% (1.9 GPa) at the median of 22 crystals, and was the higher in 12, and the order was right in 83% of the pairs whose measurements differ by over 30%."}, {"for": ["fluorite-type CoSi2", "fluorite-type NiSi2", "fluorite-type PtAl2", "fluorite-type AuAl2"], "about": "The ideal strength is the first peak of the true stress against the engineering strain, along a path that keeps the cell's periodicity and the symmetry that the load leaves. It is an upper bound for a crystal with no defects, and real ones usually fail far below it. Each functional followed its own path in VASP 6.6.1 (a patched build). On the cases calculated so far, the main method missed its check against published measurements, most of them taken from abstracts or at second hand: a crystal's lowest limit in shear differed from the stress at an indenter's first pop-in by 38% (1.9 GPa) at the median of 22 crystals, and was the higher in 12, and the order was right in 83% of the pairs whose measurements differ by over 30%."}], "members": [{"member": "fluorite-type CaF2", "note": "In r²SCAN the path becomes unstable at about 20.7% strain and 7.17 GPa, which is 64% of its highest stress, by a soft phonon at q = (0, 0, 1). Beyond that the crystal would leave this path. It may fail there, or turn into a less symmetric form that carries more, which wasn't followed.", "r2SCAN": 11.1, "PBEsol": 10.0, "RPBE": 6.37, "HSE06": 10.3}, {"member": "fluorite-type CoSi2", "note": "In r²SCAN the path becomes unstable at about 8.7% strain and 6.83 GPa, which is 48% of its highest stress, by a soft phonon at q = (0.5, 0.5, -0.5). Beyond that the crystal would leave this path. It may fail there, or turn into a less symmetric form that carries more, which wasn't followed.", "r2SCAN": 14.2, "PBEsol": 11.8, "RPBE": 10.8}, {"member": "fluorite-type NiSi2", "r2SCAN": 11.2, "PBEsol": 9.51, "RPBE": 8.3}, {"member": "fluorite-type SrF2", "note": "In r²SCAN the path becomes unstable at about 26.2% strain and 8.23 GPa, which is 81% of its highest stress, by a soft phonon at q = (0, 0, 1). Beyond that the crystal would leave this path. It may fail there, or turn into a less symmetric form that carries more, which wasn't followed.", "r2SCAN": 10.2, "PBEsol": 9.52, "RPBE": 6.33, "HSE06": 9.84}, {"member": "fluorite-type BaF2", "note": "In r²SCAN the path becomes unstable at about 29.3% strain and 7.05 GPa, which is 89% of its highest stress, by a soft phonon at q = (0, 0, 1). Beyond that the crystal would leave this path. It may fail there, or turn into a less symmetric form that carries more, which wasn't followed.", "r2SCAN": 7.91, "PBEsol": 7.79, "RPBE": 5.1, "HSE06": 8.32}, {"member": "fluorite-type CeO2", "note": "In r²SCAN the path becomes unstable at about 24.5% strain and 12.9 GPa, which is 76% of its highest stress, by a soft phonon at q = (0, 0, 1). Beyond that the crystal would leave this path. It may fail there, or turn into a less symmetric form that carries more, which wasn't followed.", "r2SCAN": 16.9, "PBEsol": 17.3, "RPBE": 11.0, "HSE06": 16.7}, {"member": "fluorite-type PtAl2", "note": "In r²SCAN the path becomes unstable at about 8.5% strain and 3.22 GPa, which is 93% of its highest stress, by a soft phonon at q = (0.5, 0.5, -0.5). Beyond that the crystal would leave this path. It may fail there, or turn into a less symmetric form that carries more, which wasn't followed.", "r2SCAN": 3.46, "PBEsol": 3.15, "RPBE": 2.97}, {"member": "fluorite-type AuAl2", "note": "In r²SCAN the structure changes abruptly, or the stress dips, just past 14.0% strain and 4.84 GPa, so its highest stress may be another form's. In PBEsol the structure changes abruptly, or the stress dips, just past 9.6% strain and 3.47 GPa, so its highest stress may be another form's. In RPBE the structure changes abruptly, or the stress dips, just past 14.0% strain and 3.86 GPa, so its highest stress may be another form's.", "r2SCAN": 5.15, "PBEsol": 4.19, "RPBE": 4.09}], "agreement": {"margin": 0.2, "all methods": {"on_each_member's_sign": {"agree": 8, "disagree": 0}, "on_each_pair's_order": {"agree": 24, "disagree": 1, "too_close_to_tell": 3}}, "PBEsol against r2SCAN": {"on_each_member's_sign": {"agree": 8, "disagree": 0}, "on_each_pair's_order": {"agree": 26, "disagree": 0, "too_close_to_tell": 2}, "mean_difference": -0.857, "mean_absolute_difference_as_percent_of_the_mean_size": 9.6, "mean_absolute_difference_in_changes_between_members_as_percent_of_their_mean_size": 20.1}, "RPBE against r2SCAN": {"on_each_member's_sign": {"agree": 8, "disagree": 0}, "on_each_pair's_order": {"agree": 25, "disagree": 0, "too_close_to_tell": 3}, "mean_difference": -3.14, "mean_absolute_difference_as_percent_of_the_mean_size": 31.4, "mean_absolute_difference_in_changes_between_members_as_percent_of_their_mean_size": 39.9}, "HSE06 against r2SCAN": {"on_each_member's_sign": {"agree": 4, "disagree": 0}, "on_each_pair's_order": {"agree": 6, "disagree": 0}, "mean_difference": -0.237, "mean_absolute_difference_as_percent_of_the_mean_size": 3.8, "mean_absolute_difference_in_changes_between_members_as_percent_of_their_mean_size": 13.6}}}, {"quantity": "the strain at the peak, in per cent", "methods_and_checks": [{"for": ["fluorite-type CaF2", "fluorite-type SrF2", "fluorite-type BaF2", "fluorite-type CeO2"], "about": "The ideal strength is the first peak of the true stress against the engineering strain, along a path that keeps the cell's periodicity and the symmetry that the load leaves. It is an upper bound for a crystal with no defects, and real ones usually fail far below it. Each functional followed its own path in VASP 6.6.1 (a patched build), but any value of HSE06's is an estimate from a single point. On the cases calculated so far, the main method missed its check against published measurements, most of them taken from abstracts or at second hand: a crystal's lowest limit in shear differed from the stress at an indenter's first pop-in by 38% (1.9 GPa) at the median of 22 crystals, and was the higher in 12, and the order was right in 83% of the pairs whose measurements differ by over 30%."}, {"for": ["fluorite-type CoSi2", "fluorite-type NiSi2", "fluorite-type PtAl2", "fluorite-type AuAl2"], "about": "The ideal strength is the first peak of the true stress against the engineering strain, along a path that keeps the cell's periodicity and the symmetry that the load leaves. It is an upper bound for a crystal with no defects, and real ones usually fail far below it. Each functional followed its own path in VASP 6.6.1 (a patched build). On the cases calculated so far, the main method missed its check against published measurements, most of them taken from abstracts or at second hand: a crystal's lowest limit in shear differed from the stress at an indenter's first pop-in by 38% (1.9 GPa) at the median of 22 crystals, and was the higher in 12, and the order was right in 83% of the pairs whose measurements differ by over 30%."}], "members": [{"member": "fluorite-type CaF2", "note": "In r²SCAN the path becomes unstable at about 20.7% strain and 7.17 GPa, which is 64% of its highest stress, by a soft phonon at q = (0, 0, 1). Beyond that the crystal would leave this path. It may fail there, or turn into a less symmetric form that carries more, which wasn't followed.", "r2SCAN": 42.0, "PBEsol": 42.0, "RPBE": 42.0}, {"member": "fluorite-type CoSi2", "note": "In r²SCAN the path becomes unstable at about 8.7% strain and 6.83 GPa, which is 48% of its highest stress, by a soft phonon at q = (0.5, 0.5, -0.5). Beyond that the crystal would leave this path. It may fail there, or turn into a less symmetric form that carries more, which wasn't followed.", "r2SCAN": 29.1, "PBEsol": 27.1, "RPBE": 27.3}, {"member": "fluorite-type NiSi2", "r2SCAN": 24.5, "PBEsol": 24.5, "RPBE": 24.5}, {"member": "fluorite-type SrF2", "note": "In r²SCAN the path becomes unstable at about 26.2% strain and 8.23 GPa, which is 81% of its highest stress, by a soft phonon at q = (0, 0, 1). Beyond that the crystal would leave this path. It may fail there, or turn into a less symmetric form that carries more, which wasn't followed.", "r2SCAN": 42.0, "PBEsol": 42.0, "RPBE": 38.5}, {"member": "fluorite-type BaF2", "note": "In r²SCAN the path becomes unstable at about 29.3% strain and 7.05 GPa, which is 89% of its highest stress, by a soft phonon at q = (0, 0, 1). Beyond that the crystal would leave this path. It may fail there, or turn into a less symmetric form that carries more, which wasn't followed.", "r2SCAN": 38.5, "PBEsol": 38.5, "RPBE": 38.5}, {"member": "fluorite-type CeO2", "note": "In r²SCAN the path becomes unstable at about 24.5% strain and 12.9 GPa, which is 76% of its highest stress, by a soft phonon at q = (0, 0, 1). Beyond that the crystal would leave this path. It may fail there, or turn into a less symmetric form that carries more, which wasn't followed.", "r2SCAN": 42.0, "PBEsol": 42.0, "RPBE": 38.5}, {"member": "fluorite-type PtAl2", "note": "In r²SCAN the path becomes unstable at about 8.5% strain and 3.22 GPa, which is 93% of its highest stress, by a soft phonon at q = (0.5, 0.5, -0.5). Beyond that the crystal would leave this path. It may fail there, or turn into a less symmetric form that carries more, which wasn't followed.", "r2SCAN": 9.6, "PBEsol": 9.6, "RPBE": 9.6}, {"member": "fluorite-type AuAl2", "note": "In r²SCAN the structure changes abruptly, or the stress dips, just past 14.0% strain and 4.84 GPa, so its highest stress may be another form's. In PBEsol the structure changes abruptly, or the stress dips, just past 9.6% strain and 3.47 GPa, so its highest stress may be another form's. In RPBE the structure changes abruptly, or the stress dips, just past 14.0% strain and 3.86 GPa, so its highest stress may be another form's.", "r2SCAN": 24.5, "PBEsol": 17.5, "RPBE": 17.5}], "agreement": {"margin": 2.0, "all methods": {"on_each_member's_sign": {"agree": 8, "disagree": 0}, "on_each_pair's_order": {"agree": 22, "disagree": 0, "too_close_to_tell": 6}}, "PBEsol against r2SCAN": {"on_each_member's_sign": {"agree": 8, "disagree": 0}, "on_each_pair's_order": {"agree": 24, "disagree": 0, "too_close_to_tell": 4}, "mean_difference": -1.12, "mean_absolute_difference_as_percent_of_the_mean_size": 3.6, "mean_absolute_difference_in_changes_between_members_as_percent_of_their_mean_size": 15.7}, "RPBE against r2SCAN": {"on_each_member's_sign": {"agree": 8, "disagree": 0}, "on_each_pair's_order": {"agree": 22, "disagree": 0, "too_close_to_tell": 6}, "mean_difference": -1.98, "mean_absolute_difference_as_percent_of_the_mean_size": 6.3, "mean_absolute_difference_in_changes_between_members_as_percent_of_their_mean_size": 20.9}}}]}